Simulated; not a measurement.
{"formula": "Mo4Mn", "space_group": "I4/m", "property": "altermagnetism and spin splitting", "method": {"name": "r²SCAN", "program": "dft", "known_error": "Its classing of a given order agreed with a second analysis for all 137 antiferromagnets in our tests, so it is as sure as the calculated order and structure."}, "notes": ["The remaining notes are on the crystal's structure and ground state.", "r²SCAN can give a metal moments that are too large, or that the real one lacks, and can choose the wrong order."], "structure": {"cell": {"a": 6.944, "c": 3.164}, "sites": [["Mo", "8h", 0.1963, 0.3937, 0], ["Mn", "2a", 0, 0, 0]], "relaxed_in": "r²SCAN", "starting_structure": "a guess, made by putting other elements into a known structure and scaling its cell"}, "values": {"is_altermagnet": false, "largest_spin_moment_within_a_sphere_μB": 3.38}, "ground_state": {"method": "r²SCAN", "program": "dft", "energy_above_hull_meV_per_atom": 70, "magnetic_order": "antiferromagnetic"}, "notes_on_the_results": {"notes": ["In the calculated order, spins are parallel out to 3.16 Å, and opposed in all of the Mn–Mn pairs at 5.16 Å and in none at 6.33 Å. The real crystal's pattern can be another.", "It isn't an altermagnet, since a translation takes one spin's atoms to the other's, which makes the two spins' bands the same at every k-point. None of the orders that were searched is one."]}}